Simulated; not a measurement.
{"formula": "Mo8Mn", "space_group": "I4/mmm", "property": "magnetic ordering temperature, exchange couplings and magnons", "method": {"name": "r²SCAN linear response, with a classical Monte Carlo", "program": "The DFT code and UppASD 6.0.2"}, "notes": ["The spins are turned slightly, with all the electrons free to relax, and the energy is mapped on E = −Σ J e·e over pairs of unit vectors, so a positive J favours parallel spins.", "The Curie–Weiss temperature is much rougher than an ordering temperature, and can have the wrong sign where couplings compete.", "A coupling's neighbours are the number of such pairs that an atom of its first site has, on average.", "An element's sites are numbered as they come in the structure.", "The remaining notes are on the crystal's structure and ground state.", "r²SCAN can give a metal moments that are too large, or that the real one lacks, and can choose the wrong order."], "caution": "Some of these results are doubtful; see the notes after them.", "structure": {"cell": {"a": 9.4, "c": 3.142}, "sites": [["Mo", "8h", 0.3324, 0.3324, 0], ["Mo", "8i", 0.3304, 0, 0], ["Mn", "2a", 0, 0, 0]], "relaxed_in": "r²SCAN", "starting_structure": "a guess, made by putting other elements into a known structure and scaling its cell"}, "values": {"neel_temperature_K": 642, "mean_field_temperature_K": 745, "curie_weiss_temperature_K": 137, "model_keeps_the_order": true, "magnon_bandwidth_meV": 188, "mean_spins_with_what_they_induce_μB": {"Mn": 2.89}, "chief_couplings": [{"pair": "Mn–Mn", "distance_Å": 3.14, "neighbours": 2, "spins": "parallel", "J_meV": 35.6}, {"pair": "Mn–Mn", "distance_Å": 6.28, "neighbours": 2, "spins": "parallel", "J_meV": 1.6}, {"pair": "Mn–Mn", "distance_Å": 8.15, "neighbours": 8, "spins": "opposed", "J_meV": -8.0}, {"pair": "Mn–Mn", "distance_Å": 9.4, "neighbours": 4, "spins": "parallel", "J_meV": 1.2}, {"pair": "Mn–Mn", "distance_Å": 9.91, "neighbours": 8, "spins": "parallel", "J_meV": 1.7}, {"pair": "Mn–Mn", "distance_Å": 11.31, "neighbours": 8, "spins": "parallel", "J_meV": 1.3}]}, "ground_state": {"method": "r²SCAN", "program": "dft", "energy_above_hull_meV_per_atom": 47, "magnetic_order": "antiferromagnetic"}, "notes_on_the_results": {"notes": ["In this calculation it is a metal. The moments on Mo1 (0.28 μB) and Mo2 (0.16 μB) count as induced, and not as spins. Induced moments are by Hirshfeld's partitioning.", "All of one atom's couplings add up to: Mn +193 meV. In such a sum each counts as positive where it favours this order. The model fades them out between 12 and 24 Å, and each sum is of the faded ones, though the chief couplings are given whole. In the model, parallel spins lie 79 meV per spin above this order, with the structure held.", "In the model this order is stable against every small turn, so no spiral, canting or other order lies lower.", "The magnons are from linear spin-wave theory without anisotropy, and long waves travel at 64 km/s. But the long waves depend too much on distant couplings for that to be given as a value. The higher magnons would be broadened by the electrons' spin flips.", "The response is on a k-mesh of 324 points, with a smearing of 0.1 eV.", "A metal's distant couplings converge slowly. In our test on 142 metals of up to 16 atoms, by the force theorem, a k-mesh 1.5 times as fine, with the couplings faded out by 36 Å, changed the mean-field temperature by a median 1%. It changed those stiffnesses and magnon speeds that we would give as values by a median 3%, and one in ten by over 14%, and it reversed the order's stability against small turns in 9 of the metals."]}, "run_times": {"this_property": ["r²SCAN single point (18 atoms, 81 k-points, spin-polarised, light settings): 16 s on 4 vCPUs (Intel Xeon).", "r²SCAN single point with exchange couplings (18 atoms, 324 k-points, spin-polarised): 8.5 min on 16 vCPUs (Intel Xeon).", "UppASD, classical Heisenberg Monte Carlo temperature scan with the model's ground state and spin waves (2 spins and 402 couplings per cell, supercells of some thousands of spins): 4.9 min on 2 vCPUs (AMD EPYC).", "Together these used 2.4 vCPU-hours."]}}